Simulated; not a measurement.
{"formula": "CsScTe3O8", "space_group": "P-1", "property": "Bader charges", "method": {"name": "r²SCAN, with Bader's analysis of the density", "program": "our DFT code", "known_error": "In our tests on over 100 crystals, our DFT code's and VASP's mean charges of an element differed by 0.01 e in the median, and by about 0.3 e at most, in perchlorates, where our DFT code's match a calculation with all the electrons."}, "notes": ["Sites are numbered by element in the order of the structure's list, and are given only where an element's atoms differ by 0.05 e or more.", "A Bader charge is not an oxidation state: in a salt it's usually smaller, and in an alloy it also counts how the atoms share the space.", "Our own script averages the atoms' charges, and gives any maximum of the density on a bond between two like atoms of a non-metal or metalloid to those atoms.", "The values leave out spin–orbit coupling.", "The remaining notes are on the crystal's structure and ground state.", "The gap in r²SCAN is typically 20 to 30% too narrow, by our tests."], "values": {"mean_charges_e": {"Cs": 0.9, "Sc": 2.17, "Te": 2.33, "O": -1.26}, "charges_of_unlike_sites_e": {"Te1": 2.3, "Te2": 2.38, "Te3": 2.3, "O1": -1.22, "O2": -1.28, "O3": -1.26, "O4": -1.26, "O5": -1.23, "O6": -1.27, "O7": -1.26, "O8": -1.27}, "mean_basin_volumes_Å3": {"Cs": 36.6, "Sc": 8.5, "Te": 19.2, "O": 16.4}}, "structure": {"cell": {"a": 5.813, "b": 7.789, "c": 11.317, "alpha": 79.83, "beta": 89.37, "gamma": 69.89}, "sites": [["Cs", "2i", 0.1793, 0.6135, 0.3372], ["Sc", "1a", 0, 0, 0], ["Sc", "1f", 0.5, 0, 0.5], ["Te", "2i", 0.0704, 0.8293, 0.6518], ["Te", "2i", 0.2187, 0.5143, 0.9203], ["Te", "2i", 0.4882, 0.0238, 0.1665], ["O", "2i", 0.1125, 0.4686, 0.1017], ["O", "2i", 0.1652, 0.7627, 0.9245], ["O", "2i", 0.17, 0.2176, 0.4305], ["O", "2i", 0.2314, 0.1251, 0.8989], ["O", "2i", 0.2279, 0.5787, 0.7339], ["O", "2i", 0.2771, 0.8978, 0.1418], ["O", "2i", 0.2918, 0.8202, 0.5312], ["O", "2i", 0.4225, 0.0722, 0.6702]], "relaxed_in": "r²SCAN", "starting_structure": "a guess, made by putting other elements into another crystal's structure, and relaxing or resizing it with learned potentials"}, "ground_state": {"method": "r²SCAN", "program": "our DFT code", "energy_above_hull_meV_per_atom": 0, "magnetic_order": "none"}, "run_times": {"this_property": ["Our DFT code, r²SCAN single point with Bader charges (26 atoms, 100 k-points): 32 s on 16 vCPUs (Intel Xeon)."]}}